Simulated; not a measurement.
{"material": "P-4m2 HgCdTe₂(100) [zincblende (110)] on I4/m Ba₂CaWO₆(112)", "family": "junctions of semiconductors and insulators", "design": {"substrate": "Ba2CaWO6", "film": "HgCdTe2", "fit": 1}, "method": "One abrupt interface between two stoichiometric slabs in vacuum, at 0 K, with the film strained to the substrate. Indices are on the axes of each space group's standard setting. Each crystal was relaxed beforehand in r²SCAN+rVV10 in VASP. The learned potential PET-MAD ranked its faces and endings, and with D3 chose the arrangement, and but for magnetic metals and some other magnets set the film's thinning and inner displacements and each slab's far face, which DFT holds as they are. r²SCAN+rVV10 in our DFT code (PAW, 480 eV, dipole correction) relaxed up to 6 Å on each side of the interface, and the same atoms of each slab alone, for up to three pairs of endings. The values are those of the pair with the highest work of separation less the cost of its two cuts, which is the potential's less what the bare slabs gain in DFT. Band edges are those of the unstrained bulk crystals in HSE06, plus any spin–orbit shift from r²SCAN in VASP, lined up by the atoms' potentials in each slab's middle, and followed to the interface along any field there.", "check_against_measurements": {"summary": "The valence offsets were compared with published measurements on 103 pairs, whatever face was measured, and the conduction offsets on 40, many of them derived from measured gaps. They were 0.91 and 0.93 eV off (root mean square). Half of the valence offsets were within 0.38 eV, but 19 missed by over 1 eV, and the worst by 3.9 eV. Sorted afterwards, those with a face that is said to be made neutral by a partly filled plane, or with a warning of a field, did no better than predicting no change, and those with a gap of over 6 eV were about 1.2 eV off. The work and the dipole are unchecked. About a fifth of the library was added after this comparison: most of its magnets, ordered alloys and semimetals, every crystal of over 24 atoms, and those with Pr, Nd or a noble gas.", "properties": {"valence offset": {"bar": "missed, with a mean error in a change of 0.92 eV, against a bar of 0.35 and 1.76 for predicting no change", "least_change_taken_as_resolved": "0.95 eV"}, "conduction offset": {"bar": "missed, with a mean error in a change of 0.70 eV, against a bar of 0.35 and 1.42 for predicting no change", "least_change_taken_as_resolved": "0.95 eV"}}}, "known_limit": "Our DFT code often warns that a k-mesh, which is shifted off Γ, lacks the crystal's symmetry. For 107 bulk crystals with that warning, the HSE06 gaps were within 0.1 eV of VASP's. Its effect on the slabs is untested.", "warnings": ["Spin–orbit coupling may close or invert HgCdTe₂'s gap, which these edges don't allow for, so they may be out by a few tenths of an eV.", "Under this face, HgCdTe₂'s ordered cell has planes with unlike shares of Hg and Cd, where a random alloy's are alike. So its bare levels and the values belong to this ordering and ending, and needn't be the alloy's.", "HgCdTe₂ is a small ordered cell, which stands for a crystal whose mixed atoms are usually disordered. Its gap and band edges may differ from a random one's by a few tenths of an eV.", "Nothing tests how far the two crystals would react in time, or whether this interface could be grown. Other faces, endings or oxygen contents can give very different values."], "caution": "Some of these results are doubtful; see the notes after them.", "substrate": {"formula": "Ba2CaWO6", "space_group": "I4/m", "lattice_lengths_A": [5.925, 5.925, 8.382], "face": "(112)", "cells_in_the_ending": 1, "outer_planes_before_relaxing": "O₂, Ba₂CaWO₂ at 1.6 Å, O₄ at 3.1 Å (the cut goes through a plane of O₄, and leaves it partly filled, with O₂)", "on_the_relaxed_bare_face": "each element's outermost atom lies at a depth of 0.0 Å for O, 0.9 Å for Ca, 1.0 Å for Ba and 1.3 Å for W", "hse06_gap_eV": 4.25, "r2scan_rvv10_gap_without_spin_orbit_coupling_eV": 3.27, "spin_orbit_coupling_included": true, "bare_ionisation_energy_eV": 7.08, "bare_electron_affinity_eV": 2.83}, "film": {"formula": "HgCdTe2", "space_group": "P-4m2", "lattice_lengths_A": [4.609, 4.609, 6.555], "face": "(100)", "cells_in_the_ending": 1, "outer_planes_before_relaxing": "CdTe, HgTe at 2.3 Å", "on_the_relaxed_bare_face": "each element's outermost atom lies at a depth of 0.0 Å for Te, 0.8 Å for Cd and 2.3 Å for Hg", "note": "The lattice lengths are the unstrained crystal's, and the bare levels the strained film's.", "hse06_gap_eV": 0.43, "r2scan_rvv10_gap_without_spin_orbit_coupling_eV": 0.29, "spin_orbit_coupling_included": true, "bare_ionisation_energy_eV": 5.15, "bare_electron_affinity_eV": 4.72}, "fit": "3 cells of HgCdTe₂(100) on 2 of Ba₂CaWO₆(112), with [011] along [1-10], in 99.3 Å² and 200 atoms; the film is strained by +5.0% and +4.4% in the plane and −3.8% along its normal", "values": {"valence_offset_eV": 2.77, "conduction_offset_eV": -1.04, "work_of_separation_J_per_m2": 0.7, "shortest_distance_across_A": 2.16, "interface_dipole_eV": 0.84, "alignment": "straddling (type I), with the lower conduction edge in HgCdTe₂ and the higher valence edge in HgCdTe₂"}, "standard_errors": {}, "definitions": {"valence_offset_eV": "The film's valence edge less the substrate's.", "conduction_offset_eV": "The film's conduction edge less the substrate's.", "work_of_separation_J_per_m2": "The energy to part the interface into two relaxed slabs, with the film still strained.", "shortest_distance_across_A": "The shortest distance between an atom of the substrate and one of the film.", "interface_dipole_eV": "How far joining raises the film's levels against the substrate's, from where a common vacuum level puts them."}, "search": ["the learned potential PET-MAD, with D3's dispersion, relaxed 128 placings of 4 pairs of endings, and has a work of separation of 0.69 J/m² for this one", "Ba₂CaWO₆ ends, before relaxing and in one cell of its face, in O₂, Ba₂CaWO₂ at 1.6 Å, O₄ at 3.1 Å (the cut goes through a plane of O₄, and leaves it partly filled, with O₂)", "HgCdTe₂ ends, before relaxing and in one cell of its face, in CdTe, HgTe at 2.3 Å", "HgCdTe₂'s indices are on its ordered cell's axes, and its (100) is the (110) face of its parent zincblende"], "other_endings": ["in the same DFT with Ba₂CaWO₆ ending in O₂, Ba₂CaWO₂ at 1.4 Å, O₄ at 2.8 Å (the cut goes through a plane of O₄, and leaves it partly filled, with O₂) and HgCdTe₂ ending in HgTe, CdTe at 2.3 Å, which ranks 0.14 J/m² behind: valence offset +2.11 eV, conduction offset −1.70 eV, dipole +0.84 eV and work of separation 0.52 J/m², with a bare ionisation energy of 6.52 eV for Ba₂CaWO₆, a bare ionisation energy of 5.24 eV for HgCdTe₂ and Te–O nearest across (its joined cell's furthest atom, of Hg, moved 2.09 Å; less sure, for a rearranged joined cell)", "in the same DFT with Ba₂CaWO₆ ending in O₂, Ba₂CaWO₂ at 1.4 Å, O₄ at 2.8 Å (the cut goes through a plane of O₄, and leaves it partly filled, with O₂), which ranks 0.20 J/m² behind: valence offset +2.89 eV, conduction offset −0.93 eV, dipole +1.52 eV and work of separation 0.46 J/m², with a bare ionisation energy of 6.52 eV for Ba₂CaWO₆ and Te–O nearest across (its joined cell's furthest atom, of Te, moved 1.79 Å; less sure, for a rearranged joined cell)"], "bonding": "shortest distance across 2.16 Å (Cd–O, the film's atom first); contacts within 1.17 times their covalent radii and 0.7 Å of both atoms' shortest: Cd–O 3.0 per nm² at 2.16–2.31 Å, Te–Ca 1.0 per nm² at 3.24 Å, Te–Ba 4.0 per nm² at 3.51–3.80 Å", "structure": {"cell_A": [[0.0, 8.379, 0.0], [-11.852, 0.0, 0.0], [0.0, 0.0, 56.0]], "symbols": "O O O Ba Ba Ca W O O O O O O Ba Ba Ca W O O O O O O Ba Ba Ca W O O O O O O Ba Ba Ca W O O O O O O Ba Ba Ca W O O O O O O Ba Ba Ca W O O O O O O Ba Ba Ca W O O O O O O Ba Ba Ca W O O O O O O Ba Ba Ca W O O O O O O Ba Ba Ca W O O O O O O Ba Ba Ca W O O O O O O Ba Ba Ca W O O O O O O Ba Ba Ca W O O O O O O Ba Ba Ca W O O O Hg Te Cd Te Hg Te Cd Te Hg Te Cd Te Hg Te Cd Te Hg Te Cd Te Hg Te Cd Te Hg Te Cd Te Hg Te Cd Te Hg Te Cd Te Hg Te Cd Te Hg Te Cd Te Hg Te Cd Te Hg Te Cd Te Hg Te Cd Te Hg Te Cd Te", "substrate_atoms": 140, "positions_from_the_learned_potential_A": [[-3.67, 8.37, 7.02], [-1.32, 4.2, 7.07], [-11.72, 2.3, 8.21], [-2.87, 6.35, 8.06], [-2.87, 2.01, 8.05], [-5.63, 8.37, 7.95], [-6.0, 4.18, 8.37], [-5.77, 6.07, 8.22], [-1.03, 4.18, 9.89], [-4.17, 4.17, 8.99], [-1.62, 8.37, 9.68], [-4.4, 0.03, 9.84], [-2.97, 6.45, 11.06], [-5.93, 1.96, 11.19], [-5.92, 6.4, 11.19], [-2.99, 4.19, 11.07], [-2.96, 8.37, 11.06], [-2.91, 1.92, 11.12], [-4.32, 8.38, 12.46], [-1.6, 8.32, 12.46], [-4.56, 4.19, 12.71], [-1.35, 4.24, 12.71], [-0.03, 2.27, 14.03], [-2.96, 6.28, 14.07], [-2.96, 2.09, 14.07], [-5.92, 0.0, 14.07], [-5.92, 4.19, 14.07], [-5.88, 6.11, 14.1], [-1.35, 4.19, 15.42], [-4.56, 4.14, 15.42], [-1.6, 0.0, 15.67], [-4.32, 0.05, 15.67], [-3.0, 6.46, 16.99], [-5.92, 2.09, 17.03], [-5.92, 6.28, 17.03], [-2.96, 4.19, 17.03], [-2.96, 0.0, 17.03], [-2.92, 1.92, 17.07], [-4.32, 0.0, 18.39], [-1.6, 8.32, 18.39], [-4.56, 4.19, 18.63], [-1.36, 4.24, 18.63], [-0.04, 2.27, 19.95], [-2.96, 6.28, 19.99], [-2.96, 2.09, 19.99], [-5.92, 0.0, 19.99], [-5.92, 4.19, 19.99], [-5.89, 6.11, 20.03], [-1.36, 4.19, 21.35], [-4.57, 4.14, 21.35], [-1.6, 0.0, 21.6], [-4.32, 0.05, 21.6], [-3.02, 6.47, 22.92], [-5.92, 1.96, 22.85], [-5.89, 6.4, 22.86], [-2.92, 4.21, 22.98], [-2.95, 0.0, 23.01], [-2.94, 1.92, 23.01], [-4.29, 8.38, 24.41], [-1.53, 8.34, 24.27], [-4.85, 4.1, 24.18], [-1.78, 4.31, 25.04], [-0.15, 2.35, 25.71], [-2.89, 6.44, 26.22], [-2.96, 2.11, 25.94], [-6.13, 8.31, 26.09], [-11.79, 4.24, 25.71], [-6.1, 6.01, 25.7], [-4.72, 4.16, 27.04], [-1.94, 0.23, 27.25], [-9.59, 8.37, 7.02], [-7.25, 4.2, 7.07], [-5.79, 2.3, 8.21], [-8.79, 6.35, 8.06], [-8.8, 2.01, 8.05], [-11.56, 8.37, 7.95], [-0.07, 4.18, 8.37], [-11.7, 6.07, 8.22], [-6.96, 4.18, 9.89], [-10.09, 4.17, 8.99], [-7.54, 8.37, 9.68], [-10.33, 0.03, 9.84], [-8.9, 6.45, 11.06], [-0.0, 1.96, 11.19], [-11.85, 6.4, 11.19], [-8.92, 4.19, 11.07], [-8.89, 8.37, 11.06], [-8.83, 1.92, 11.12], [-10.24, 8.38, 12.46], [-7.53, 8.32, 12.46], [-10.49, 4.19, 12.71], [-7.28, 4.24, 12.71], [-5.96, 2.27, 14.03], [-8.88, 6.28, 14.07], [-8.88, 2.09, 14.07], [-11.85, 0.0, 14.07], [-11.85, 4.19, 14.07], [-11.81, 6.11, 14.1], [-7.28, 4.19, 15.42], [-10.49, 4.14, 15.42], [-7.53, 0.0, 15.67], [-10.24, 0.05, 15.67], [-8.92, 6.46, 16.99], [-11.85, 2.09, 17.03], [-11.85, 6.28, 17.03], [-8.89, 4.19, 17.03], [-8.89, 0.0, 17.03], [-8.85, 1.92, 17.07], [-10.24, 0.0, 18.39], [-7.53, 8.32, 18.39], [-10.49, 4.19, 18.63], [-7.28, 4.24, 18.63], [-5.96, 2.27, 19.95], [-8.89, 6.28, 19.99], [-8.89, 2.09, 19.99], [-11.85, 0.0, 19.99], [-11.85, 4.19, 19.99], [-11.81, 6.11, 20.03], [-7.28, 4.19, 21.35], [-10.49, 4.14, 21.35], [-7.53, 0.0, 21.6], [-10.25, 0.05, 21.6], [-8.94, 6.46, 22.94], [-11.84, 2.01, 22.87], [-0.02, 6.42, 22.88], [-8.88, 4.18, 22.94], [-8.88, 0.02, 22.98], [-8.89, 1.93, 22.97], [-10.22, 0.02, 24.38], [-7.45, 8.35, 24.21], [-10.85, 4.26, 24.16], [-7.67, 4.12, 24.96], [-6.11, 2.27, 25.85], [-8.98, 6.27, 25.8], [-8.94, 2.01, 26.0], [-0.08, 0.07, 26.07], [-5.88, 4.15, 25.63], [-0.1, 6.14, 25.84], [-10.43, 4.21, 26.89], [-8.14, 8.19, 27.01], [-4.45, 0.47, 48.26], [-5.71, 2.87, 48.98], [-4.74, 4.26, 46.69], [-5.79, 6.96, 46.65], [-4.71, 0.1, 44.43], [-5.76, 2.82, 44.43], [-4.74, 4.3, 42.21], [-5.78, 7.01, 42.21], [-4.71, 0.1, 39.99], [-5.76, 2.82, 39.99], [-4.74, 4.3, 37.77], [-5.78, 7.01, 37.77], [-4.71, 0.1, 35.56], [-5.76, 2.82, 35.56], [-4.74, 4.3, 33.34], [-5.78, 7.01, 33.34], [-4.73, 0.29, 31.24], [-5.89, 2.88, 31.1], [-4.45, 4.48, 29.29], [-5.46, 7.12, 29.01], [-0.5, 6.05, 48.26], [-1.76, 0.08, 48.98], [-0.79, 1.47, 46.69], [-1.84, 4.17, 46.65], [-0.76, 5.69, 44.43], [-1.81, 0.02, 44.43], [-0.78, 1.5, 42.21], [-1.83, 4.21, 42.21], [-0.76, 5.69, 39.99], [-1.81, 0.02, 39.99], [-0.78, 1.5, 37.77], [-1.83, 4.21, 37.77], [-0.76, 5.69, 35.56], [-1.81, 0.02, 35.56], [-0.78, 1.5, 33.34], [-1.83, 4.21, 33.34], [-0.66, 5.56, 31.08], [-1.91, 8.22, 31.35], [-1.25, 1.22, 29.06], [-1.68, 4.08, 28.83], [-8.4, 3.26, 48.26], [-9.66, 5.66, 48.98], [-8.69, 7.06, 46.69], [-9.74, 1.38, 46.65], [-8.66, 2.9, 44.43], [-9.71, 5.61, 44.43], [-8.69, 7.09, 42.21], [-9.73, 1.42, 42.21], [-8.66, 2.9, 39.99], [-9.71, 5.61, 39.99], [-8.69, 7.09, 37.77], [-9.73, 1.42, 37.77], [-8.66, 2.9, 35.56], [-9.71, 5.61, 35.56], [-8.69, 7.09, 33.34], [-9.73, 1.42, 33.34], [-8.98, 3.04, 31.09], [-9.63, 5.78, 30.94], [-8.29, 7.67, 29.12], [-10.22, 1.35, 29.17]], "relaxed_positions_A": [[-3.67, 8.37, 7.02], [-1.32, 4.2, 7.07], [-11.72, 2.3, 8.21], [-2.87, 6.35, 8.06], [-2.87, 2.01, 8.05], [-5.63, 8.37, 7.95], [-6.0, 4.18, 8.37], [-5.77, 6.07, 8.22], [-1.03, 4.18, 9.89], [-4.17, 4.17, 8.99], [-1.62, 8.37, 9.68], [-4.4, 0.03, 9.84], [-2.97, 6.45, 11.06], [-5.93, 1.96, 11.19], [-5.92, 6.4, 11.19], [-2.99, 4.19, 11.07], [-2.96, 8.37, 11.06], [-2.91, 1.92, 11.12], [-4.32, 8.38, 12.46], [-1.6, 8.32, 12.46], [-4.56, 4.19, 12.71], [-1.35, 4.24, 12.71], [-0.03, 2.27, 14.03], [-2.96, 6.28, 14.07], [-2.96, 2.09, 14.07], [-5.92, 0.0, 14.07], [-5.92, 4.19, 14.07], [-5.88, 6.11, 14.1], [-1.35, 4.19, 15.42], [-4.56, 4.14, 15.42], [-1.6, 0.0, 15.67], [-4.32, 0.05, 15.67], [-3.0, 6.46, 16.99], [-5.92, 2.09, 17.03], [-5.92, 6.28, 17.03], [-2.96, 4.19, 17.03], [-2.96, 0.0, 17.03], [-2.92, 1.92, 17.07], [-4.32, 0.0, 18.39], [-1.6, 8.32, 18.39], [-4.56, 4.19, 18.63], [-1.36, 4.24, 18.63], [-0.04, 2.27, 19.95], [-2.96, 6.28, 19.99], [-2.96, 2.09, 19.99], [-5.92, 0.0, 19.99], [-5.92, 4.19, 19.99], [-5.89, 6.11, 20.03], [-1.36, 4.19, 21.35], [-4.57, 4.14, 21.35], [-1.6, 0.0, 21.6], [-4.32, 0.05, 21.6], [-3.02, 6.46, 22.9], [-5.91, 1.95, 22.86], [-5.88, 6.4, 22.86], [-2.92, 4.2, 22.99], [-2.95, -0.0, 23.01], [-2.94, 1.92, 23.0], [-4.28, 8.37, 24.4], [-1.53, 8.33, 24.26], [-4.87, 4.12, 24.16], [-1.81, 4.29, 25.03], [-0.17, 2.34, 25.7], [-2.91, 6.42, 26.2], [-3.01, 2.1, 25.94], [-6.13, 8.32, 26.07], [-11.81, 4.22, 25.71], [-6.07, 6.03, 25.65], [-4.78, 4.15, 27.06], [-1.96, 0.21, 27.23], [-9.59, 8.37, 7.02], [-7.25, 4.2, 7.07], [-5.79, 2.3, 8.21], [-8.79, 6.35, 8.06], [-8.8, 2.01, 8.05], [-11.56, 8.37, 7.95], [-0.07, 4.18, 8.37], [-11.7, 6.07, 8.22], [-6.96, 4.18, 9.89], [-10.09, 4.17, 8.99], [-7.54, 8.37, 9.68], [-10.33, 0.03, 9.84], [-8.9, 6.45, 11.06], [-0.0, 1.96, 11.19], [-11.85, 6.4, 11.19], [-8.92, 4.19, 11.07], [-8.89, 8.37, 11.06], [-8.83, 1.92, 11.12], [-10.24, 8.38, 12.46], [-7.53, 8.32, 12.46], [-10.49, 4.19, 12.71], [-7.28, 4.24, 12.71], [-5.96, 2.27, 14.03], [-8.88, 6.28, 14.07], [-8.88, 2.09, 14.07], [-11.85, 0.0, 14.07], [-11.85, 4.19, 14.07], [-11.81, 6.11, 14.1], [-7.28, 4.19, 15.42], [-10.49, 4.14, 15.42], [-7.53, 0.0, 15.67], [-10.24, 0.05, 15.67], [-8.92, 6.46, 16.99], [-11.85, 2.09, 17.03], [-11.85, 6.28, 17.03], [-8.89, 4.19, 17.03], [-8.89, 0.0, 17.03], [-8.85, 1.92, 17.07], [-10.24, 0.0, 18.39], [-7.53, 8.32, 18.39], [-10.49, 4.19, 18.63], [-7.28, 4.24, 18.63], [-5.96, 2.27, 19.95], [-8.89, 6.28, 19.99], [-8.89, 2.09, 19.99], [-11.85, 0.0, 19.99], [-11.85, 4.19, 19.99], [-11.81, 6.11, 20.03], [-7.28, 4.19, 21.35], [-10.49, 4.14, 21.35], [-7.53, 0.0, 21.6], [-10.25, 0.05, 21.6], [-8.94, 6.46, 22.94], [-11.84, 2.0, 22.88], [-0.01, 6.42, 22.88], [-8.89, 4.18, 22.96], [-8.88, 0.01, 22.99], [-8.89, 1.93, 22.98], [-10.22, 0.01, 24.38], [-7.45, 8.35, 24.2], [-10.87, 4.25, 24.16], [-7.71, 4.13, 25.02], [-6.09, 2.26, 25.76], [-9.02, 6.28, 25.85], [-8.95, 2.01, 26.0], [-0.1, 0.06, 26.08], [-5.9, 4.16, 25.62], [-0.11, 6.12, 25.83], [-10.45, 4.19, 26.88], [-8.12, 8.21, 26.99], [-4.42, 0.45, 48.23], [-5.69, 2.85, 48.95], [-4.71, 4.25, 46.67], [-5.77, 6.94, 46.62], [-4.69, 0.09, 44.4], [-5.73, 2.8, 44.4], [-4.71, 4.28, 42.18], [-5.75, 6.99, 42.18], [-4.69, 0.09, 39.96], [-5.73, 2.8, 39.96], [-4.71, 4.28, 37.74], [-5.75, 6.99, 37.75], [-4.69, 0.09, 35.53], [-5.73, 2.8, 35.53], [-4.71, 4.28, 33.31], [-5.75, 6.99, 33.31], [-4.74, 0.39, 31.3], [-5.92, 2.92, 31.08], [-4.43, 4.49, 29.31], [-5.36, 7.18, 29.01], [-0.47, 6.04, 48.23], [-1.74, 0.06, 48.95], [-0.76, 1.45, 46.67], [-1.82, 4.15, 46.62], [-0.74, 5.67, 44.4], [-1.78, 0.01, 44.4], [-0.76, 1.48, 42.18], [-1.8, 4.2, 42.18], [-0.74, 5.67, 39.96], [-1.78, 0.01, 39.96], [-0.76, 1.48, 37.74], [-1.8, 4.2, 37.75], [-0.74, 5.67, 35.53], [-1.78, 0.01, 35.53], [-0.76, 1.48, 33.31], [-1.8, 4.2, 33.31], [-0.65, 5.56, 31.07], [-1.93, 8.2, 31.37], [-1.33, 1.17, 29.06], [-1.67, 4.07, 28.79], [-8.37, 3.24, 48.23], [-9.64, 5.65, 48.95], [-8.66, 7.04, 46.67], [-9.72, 1.36, 46.62], [-8.64, 2.88, 44.4], [-9.68, 5.59, 44.4], [-8.66, 7.07, 42.18], [-9.71, 1.4, 42.18], [-8.64, 2.88, 39.96], [-9.68, 5.59, 39.96], [-8.66, 7.07, 37.74], [-9.71, 1.4, 37.75], [-8.64, 2.88, 35.53], [-9.68, 5.59, 35.53], [-8.66, 7.07, 33.31], [-9.71, 1.4, 33.31], [-9.29, 3.1, 31.08], [-9.65, 5.83, 30.86], [-8.14, 7.79, 29.11], [-10.27, 1.27, 29.16]], "largest_force_eV_per_A": 0.029}, "notes_on_the_results": {"warnings": ["Ba₂CaWO₆'s bare levels, and so the dipole, are those of its partly filled plane, and may be far from a real surface's. So may the line-up, where the crystals hardly bond."]}, "run_times": ["structure search with the learned potential PET-MAD and D3 (200 atoms): 920 s on 16 vCPUs (AMD EPYC).", "r²SCAN+rVV10 potentials and edges of a bulk crystal in our DFT code, 2 runs (4 to 10 atoms): 4 to 16 s each on 16 vCPUs (AMD EPYC, Intel Xeon).", "HSE06 band edges of a bulk crystal in our DFT code, 2 runs (4 to 10 atoms): 8 to 11 s each on 16 vCPUs (AMD EPYC).", "r²SCAN+rVV10 relaxation of a slab in our DFT code, 7 runs (60 to 200 atoms): 60 to 3,523 s each on 16 vCPUs (AMD EPYC).", "r²SCAN+rVV10 single point of a slab in our DFT code, 7 runs (60 to 200 atoms): 77 to 1,001 s each on 16 vCPUs (AMD EPYC, Intel Xeon)."]}